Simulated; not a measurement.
{"formula": "Ac3MgAlS7", "space_group": "P6_3", "property": "Bader charges", "method": {"name": "r²SCAN, with Bader's analysis of the density", "program": "our DFT code", "known_error": "In our tests on over 100 crystals, our DFT code's and VASP's mean charges of an element differed by 0.01 e in the median, and by about 0.3 e at most, in perchlorates, where our DFT code's match a calculation with all the electrons."}, "notes": ["A Bader charge is not an oxidation state: in a salt it's usually smaller, and in an alloy it also counts how the atoms share the space.", "Our own script averages the atoms' charges, and gives any maximum of the density on a bond between two like atoms of a non-metal or metalloid to those atoms.", "The values leave out spin–orbit coupling.", "The remaining notes are on the crystal's structure and ground state.", "The gap in r²SCAN is typically 20 to 30% too narrow, by our tests."], "structure": {"cell": {"a": 10.641, "c": 6.103}, "sites": [["Mg", "2a", 0, 0, 0], ["Al", "2b", "1/3", "2/3", 0.1517], ["Ac", "6c", 0.131, 0.3741, 0.7304], ["S", "2b", "1/3", "2/3", 0.5149], ["S", "6c", 0.0795, 0.2276, 0.2541], ["S", "6c", 0.1106, 0.5911, 0.0113]], "relaxed_in": "r²SCAN", "starting_structure": "a guess, made by putting other elements into another crystal's structure, and relaxing or resizing it with learned potentials"}, "values": {"mean_charges_e": {"Mg": 1.69, "Al": 2.35, "Ac": 2.12, "S": -1.49}, "mean_basin_volumes_Å3": {"Mg": 5.5, "Al": 5.0, "Ac": 24.4, "S": 30.8}}, "ground_state": {"method": "r²SCAN", "program": "our DFT code", "energy_above_hull_meV_per_atom": 0, "magnetic_order": "none"}, "run_times": {"this_property": ["Our DFT code, r²SCAN single point with Bader charges (24 atoms, 96 k-points): 16 s on 16 vCPUs (AMD EPYC)."]}}